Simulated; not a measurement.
{"title": "Ordered monolayers of R–NH₂ (R = 1H,1H,2H,2H-perfluorodecyl) on bare ZrN(100)", "method": "Plane-wave PAW DFT in VASP 6.6.1, at 0 K with no vibrations. rev-vdW-DF2 relaxed the structures, and r²SCAN+rVV10, optB88-vdW and BEEF-vdW are single points on those. The three vdW-DFs use VASP's recommended PAW datasets at 500 eV, and r²SCAN+rVV10 harder ones at 600 eV. The single points have real-space projectors, a dipole correction and on a metal a finer mesh of k-points than the relaxations. Smearing is Gaussian, of 0.15 eV on a metal and otherwise 0.03, and energies are extrapolated to none. At each density, rigid molecules with extended chains were packed from random starts, the learned potential PET-MAD-S with D3 relaxed and varied the best of those, and DFT relaxed the lowest few. The free molecule is the lowest of up to four conformers, with its chain extended.", "known_errors": "This kind of calculation missed our marks against measured monolayers, each of which was compared at its measured density, or else at the one with the lowest energy per molecule. For 33 layers the change of work function was off by 0.5 to 0.6 eV (69 to 87%, by the functional), mostly too negative, which is about as poor as guessing one value. Only 8 of those were measured from a clean face, and there rev-vdW-DF2 was off by 0.4 eV (56%). The tilts of 22 were off by 23° (109%), mostly too large. The thicknesses of 13 were off by 18%, and the densities of 18 by 19%, both mostly too small. The energies are unchecked. A second, harder search of 55 random layers found a packing over 0.1 eV lower for 3 of them, by up to 0.3 eV (16%). It moved their changes of work function, which depend strongly on the packing, by about 0.14 eV (12%) on average, and by up to 1.6 eV. Finer k-points moved 16 layers' energies by at most 0.02 eV (0.3% on average). The layer is a perfect crystal with at most three molecules in its cell, on a flat face. So small a cell can space the heads unevenly, which overstates a layer's crowding. A real layer has disordered chains, domains and pinholes, and may rebuild the face, as thiolates do on Cu, Ag and Au by binding adatoms. The search started from the stated form of the head, with acidic protons free to move, so another form may be lower. No barrier to forming the layer, or to its falling apart, was calculated. The energies leave out the entropy that a gas loses on binding, and any solvent, so they don't by themselves say which density forms. ", "face": {"name": "bare ZrN(100)", "made": "The slab was cut from the bulk crystal, with 4 atomic layers. The lowest 2 are held at the bulk's places. It keeps the lattice constants of r²SCAN+rVV10, and was relaxed again in each layer's own cell.", "known_error": "This slab is thin: with four more planes, one layer's change of work function went from 0.13 to 0.28 eV, and the energy moved by at most 0.05 eV (4%)."}, "molecule": {"formula": "C₁₀H₆F₁₇N", "smiles": "NCCC(F)(F)C(F)(F)C(F)(F)C(F)(F)C(F)(F)C(F)(F)C(F)(F)C(F)(F)F", "R": "1H,1H,2H,2H-perfluorodecyl"}, "equation": "R–NH₂ → RNH₂*", "notation": "* marks what is on the face, and a negative energy is downhill from the clean face and the gas. A tilt is from the face's normal, and the thickness runs from the clean face's highest atom to each molecule's highest, both other than H, and is averaged over the cell's molecules. The change of work function is that of the vacuum level over the face, against that under the slab.", "layers": [{"molecules_per_nm²": 3.82, "area_per_molecule_Å²": 26.2, "molecules_in_the_cell": 2, "k_points": "6×6", "energy_of_the_equation_per_molecule_eV": {"rev-vdW-DF2": -1.57, "r²SCAN+rVV10": -1.83, "optB88-vdW": -2.11, "BEEF-vdW": -1.48}, "energy_per_area_in_rev-vdW-DF2_eV_per_nm²": -6.0, "change_of_work_function_eV": {"r²SCAN+rVV10": 0.19}, "work_function_of_the_clean_slab_eV": {"rev-vdW-DF2": 2.73, "r²SCAN+rVV10": 2.29, "optB88-vdW": 2.7, "BEEF-vdW": 2.7}, "tilt_of_each_tail_degrees": [14, 10], "thickness_Å": 15.3, "gauche_bonds_within_the_cell's_tails": 1, "each_molecule's_bonds_to_the_face_Å": ["N–Zr 2.50", "N–Zr 2.50"], "packings_relaxed_with_the_potential": 80, "DFT's_other_packings_above_it_eV_per_molecule": [0.03, 0.03]}, {"molecules_per_nm²": 3.18, "area_per_molecule_Å²": 31.4, "molecules_in_the_cell": 2, "k_points": "6×4", "energy_of_the_equation_per_molecule_eV": {"rev-vdW-DF2": -1.71, "r²SCAN+rVV10": -1.96, "optB88-vdW": -2.25, "BEEF-vdW": -1.55}, "energy_per_area_in_rev-vdW-DF2_eV_per_nm²": -5.4, "change_of_work_function_eV": {"r²SCAN+rVV10": 0.05}, "work_function_of_the_clean_slab_eV": {"rev-vdW-DF2": 2.74, "r²SCAN+rVV10": 2.3, "optB88-vdW": 2.71, "BEEF-vdW": 2.71}, "tilt_of_each_tail_degrees": [36, 34], "thickness_Å": 13.0, "gauche_bonds_within_the_cell's_tails": 2, "each_molecule's_bonds_to_the_face_Å": ["N–Zr 2.44", "N–Zr 2.47"], "packings_relaxed_with_the_potential": 78, "DFT's_other_packings_above_it_eV_per_molecule": [0.06, 0.12]}, {"molecules_per_nm²": 2.73, "area_per_molecule_Å²": 36.7, "molecules_in_the_cell": 2, "k_points": "4×6", "energy_of_the_equation_per_molecule_eV": {"rev-vdW-DF2": -1.7, "r²SCAN+rVV10": -1.93, "optB88-vdW": -2.23, "BEEF-vdW": -1.56}, "energy_per_area_in_rev-vdW-DF2_eV_per_nm²": -4.6, "change_of_work_function_eV": {"r²SCAN+rVV10": 0.2}, "work_function_of_the_clean_slab_eV": {"rev-vdW-DF2": 2.73, "r²SCAN+rVV10": 2.29, "optB88-vdW": 2.71, "BEEF-vdW": 2.71}, "tilt_of_each_tail_degrees": [44, 46], "thickness_Å": 11.7, "gauche_bonds_within_the_cell's_tails": 2, "each_molecule's_bonds_to_the_face_Å": ["N–Zr 2.44", "N–Zr 2.45"], "packings_relaxed_with_the_potential": 80, "DFT's_other_packings_above_it_eV_per_molecule": [0.03], "doubts": ["Some of these results are doubtful; see the notes after them."], "notes_on_the_results": {"doubts": ["Another packing fell 2.41 eV a molecule lower in rev-vdW-DF2, as its C–F bond parted, so this layer may not last."]}}], "between_the_densities": {"molecules_per_nm²_with_the_lowest_energy_per_molecule": {"rev-vdW-DF2": 3.18, "r²SCAN+rVV10": 3.18, "optB88-vdW": 3.18, "BEEF-vdW": 2.73}, "one_density_is_within_0.05_eV_of_the_lowest_in_every_method": true, "energy_of_each_added_molecule_eV": {"from 2.73 to 3.18 per nm²": {"rev-vdW-DF2": -1.8, "r²SCAN+rVV10": -2.2, "optB88-vdW": -2.4, "BEEF-vdW": -1.5}, "from 3.18 to 3.82 per nm²": {"rev-vdW-DF2": -0.9, "r²SCAN+rVV10": -1.2, "optB88-vdW": -1.4, "BEEF-vdW": -1.1}}, "note": "An added molecule's energy is a small difference between two layers, which magnifies their errors several times."}, "structure_of_one_layer": {"molecules_per_nm²": 3.18, "cell_Å": [[5.386, -3.591, 0.0], [5.386, 8.079, 0.0], [0.0, 0.0, 42.0]], "atoms_Å": ["Zr 8.53 4.04 1.00 held", "N 0.00 0.00 1.00 held", "Zr 0.00 0.00 3.29 held", "N 2.24 0.45 3.29 held", "Zr 2.25 0.44 5.58", "N 4.49 0.90 5.61", "Zr 4.49 0.90 7.77", "N 5.83 5.84 7.92", "Zr 4.94 -1.35 1.00 held", "N 1.80 2.69 1.00 held", "Zr 1.80 2.69 3.29 held", "N 4.04 3.14 3.29 held", "Zr 4.04 3.15 5.58", "N 6.28 3.59 5.61", "Zr 6.28 3.59 7.78", "N 2.25 0.45 7.92", "Zr 6.73 1.35 1.00 held", "N 3.59 5.39 1.00 held", "Zr 3.59 5.39 3.29 held", "N 5.83 5.83 3.29 held", "Zr 5.84 5.83 5.60", "N 2.69 -1.80 5.59", "Zr 2.71 -1.79 7.84", "N 4.04 3.14 7.91", "Zr 5.83 5.83 1.00 held", "N 2.69 -1.80 1.00 held", "Zr 2.69 -1.80 3.29 held", "N 4.94 -1.35 3.29 held", "Zr 4.93 -1.35 5.59", "N 1.79 2.69 5.61", "Zr 1.80 2.69 7.76", "N 8.53 4.04 7.93", "Zr 2.24 0.45 1.00 held", "N 4.49 0.90 1.00 held", "Zr 4.49 0.90 3.29 held", "N 6.73 1.35 3.29 held", "Zr 6.74 1.35 5.58", "N 3.60 5.39 5.60", "Zr 3.57 5.38 7.85", "N 4.95 -1.34 7.93", "Zr 4.04 3.14 1.00 held", "N 6.28 3.59 1.00 held", "Zr 6.28 3.59 3.29 held", "N 8.53 4.04 3.29 held", "Zr 8.53 4.04 5.60", "N 0.00 -0.00 5.60", "Zr 0.00 0.00 7.77", "N 6.73 1.34 7.93", "N 7.83 6.29 10.27", "C 8.61 7.13 11.20", "C 10.08 6.71 11.21", "C 10.33 5.37 11.87", "F 11.13 4.58 11.04", "F 9.17 4.63 12.07", "C 11.02 5.46 13.26", "F 12.33 5.86 13.04", "F 10.38 6.44 13.97", "C 11.01 4.17 14.13", "F 9.76 4.06 14.68", "F 11.23 3.08 13.32", "C 12.07 4.17 15.28", "F 13.26 3.71 14.77", "F 12.25 5.45 15.71", "C 11.68 3.29 16.52", "F 11.13 2.12 16.08", "F 10.74 3.97 17.24", "C 12.89 2.95 17.46", "F 13.69 4.06 17.57", "F 13.62 1.95 16.88", "C 12.47 2.50 18.90", "F 12.03 3.60 19.59", "F 11.45 1.60 18.80", "C 13.61 1.84 19.73", "F 14.71 2.63 19.74", "F 13.18 1.68 21.00", "F 13.94 0.64 19.24", "H 6.85 6.58 10.29", "H 7.84 5.31 10.58", "H 8.20 7.12 12.22", "H 8.56 8.17 10.83", "H 10.43 6.64 10.16", "H 10.68 7.47 11.72", "N 9.11 1.69 10.31", "C 8.68 0.46 10.99", "C 9.39 0.16 12.32", "C 10.72 -0.52 12.09", "F 11.47 0.18 11.12", "F 10.55 -1.79 11.55", "C 11.67 -0.67 13.32", "F 12.94 -0.93 12.85", "F 11.71 0.53 13.98", "C 11.33 -1.80 14.34", "F 9.97 -1.86 14.51", "F 11.75 -2.98 13.77", "C 12.01 -1.65 15.74", "F 13.27 -1.14 15.56", "F 11.28 -0.76 16.48", "C 12.15 -2.99 16.53", "F 13.14 -3.72 15.93", "F 10.96 -3.66 16.43", "C 12.50 -2.85 18.05", "F 11.41 -2.36 18.71", "F 13.53 -1.95 18.16", "C 12.95 -4.18 18.73", "F 12.06 -5.17 18.41", "F 14.19 -4.53 18.27", "C 13.03 -4.14 20.29", "F 11.81 -4.01 20.84", "F 13.59 -5.29 20.73", "F 13.81 -3.11 20.70", "H 10.13 1.79 10.36", "H 8.71 2.52 10.76", "H 8.82 -0.38 10.29", "H 7.59 0.55 11.18", "H 9.55 1.07 12.90", "H 8.78 -0.52 12.94"]}, "run_times": ["rev-vdW-DF2 relaxation of a molecule in VASP, with the learned potential PET-MAD-S choosing the steps, 2 runs (34 atoms): 573 to 950 s each on 32 vCPUs (AMD EPYC, Intel Xeon).", "single points of a molecule in VASP, in rev-vdW-DF2, optB88-vdW, BEEF-vdW (34 atoms): 1,063 s on 32 vCPUs (AMD EPYC).", "single points of a molecule in VASP, in r²SCAN+rVV10 (34 atoms): 461 s on 32 vCPUs (AMD EPYC).", "search over packings with the learned potential PET-MAD-S and D3, 3 runs (108 to 124 atoms): 601 to 687 s each on 32 vCPUs (AMD EPYC, Intel Xeon).", "rev-vdW-DF2 relaxation in VASP, with the learned potential PET-MAD-S choosing the steps, 12 runs (56 to 124 atoms): 839 to 32,462 s each on 32 vCPUs (AMD EPYC, Intel Xeon).", "rev-vdW-DF2 relaxation in VASP, with the learned potential PET-MAD-S choosing the steps, 5 runs (40 to 48 atoms): 1,027 to 2,209 s each on 16 vCPUs (AMD EPYC, Intel Xeon).", "single points in VASP, in rev-vdW-DF2, optB88-vdW, BEEF-vdW, 5 runs (56 to 124 atoms): 2,893 to 6,469 s each on 32 vCPUs (AMD EPYC, Intel Xeon).", "single points in VASP, in r²SCAN+rVV10, 6 runs (40 to 124 atoms): 3,778 to 16,017 s each on 32 vCPUs (AMD EPYC, Intel Xeon).", "single points in VASP, in rev-vdW-DF2, with spin, 3 runs (108 to 124 atoms): 1,364 to 2,142 s each on 32 vCPUs (AMD EPYC, Intel Xeon).", "single points in VASP, in rev-vdW-DF2, optB88-vdW, BEEF-vdW, 3 runs (40 to 48 atoms): 3,161 to 4,054 s each on 16 vCPUs (AMD EPYC, Intel Xeon)."]}